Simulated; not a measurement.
{"series": "Wet etching by HF₂⁻ with NH₄⁺, with 3 further water molecules: Si–OSiH₃, with F or CH₃ on the centre", "what_changes": "the number of CH₃ groups on the centre", "about": "These values are gathered from the members' own records, and the series may have further members that aren't given here. A pair of members is compared in the methods that have both. The methods disagree on it if two put it in opposite orders, each by more than any stated margin, and it's otherwise too close to tell if one is within that margin. Signs are counted likewise. A percentage is null where the mean size is within the margin. Agreement between methods doesn't show that they're right.", "quantities": [{"quantity": "the free-energy barrier at 25 °C, in kJ/mol, as the largest rise from the separate reactants, their complex or an intermediate", "methods_and_checks": ["Each cluster is a free molecule, whose name gives the bond that breaks after a dash, or as atoms 1 and 2 of its SMILES, and one step's rate isn't a film's etch rate. The functionals' values are def2-TZVPD single points by PySCF 2.15.1, in SMD water unless another continuum is named, on B3LYP-D4's structures, which a learned potential proposed, and with B3LYP-D4's vibrations. Any CCSD(T) is Psi4 1.11's DLPNO, with MP2's correction to the basis limit and ωB97M-V's solvation. The separate reactants are the cluster alone, and the etchant with its waters, each at 1 mol/L but for water, which is pure. Every method's barrier is along the path whose top is the lowest found by ωB97M-V, though it may start from a minimum beside that path, and every method's highest free energy is on that same path, which needn't be the lowest by the other methods. These calculations missed their check against measurements. ωB97M-V's barriers are 13 kJ/mol (17%) off on average for molecules in water, and order 49 of 53 clearly different pairs rightly, but its differences are about as far off as the measured ones are large. Against films' etch rates it's 27 kJ/mol (30%) off for Si, Ge and their compounds, and 44 (54%) too low for metals' oxides. It orders only 24 of 35 clear pairs of films rightly, and wrongly makes nitride faster than silica in dilute HF, and Ge slower than Si in H₂O₂.", "The etchant's parts start together, and the cost of bringing them together from a dilute bath is left out."], "members": [{"member": "SiF₃–OSiH₃", "note": "Associative. Its zero leaves out the coming together of HF₂⁻ and NH₄⁺ from a dilute bath, whose free energy is +11 kJ/mol by ωB97M-V at 1 mol/L, from three waters round each.", "ωB97M-V": 21.1, "PBE0-D3(BJ)": 29.1, "r²SCAN-D4": 21.9, "LC-ωPBE-D3(BJ)": 28.6, "ωB97M-V in C-PCM": 29.3}, {"member": "Si(CH₃)₃–OSiH₃", "note": "Direct. Its zero leaves out the coming together of HF₂⁻ and NH₄⁺ from a dilute bath, whose free energy is +11 kJ/mol by ωB97M-V at 1 mol/L, from three waters round each.", "ωB97M-V": 73.5, "PBE0-D3(BJ)": 84.8, "r²SCAN-D4": 77.1, "LC-ωPBE-D3(BJ)": 77.9, "ωB97M-V in C-PCM": 87.7}], "agreement": {"margin": 4.0, "all methods": {"on_each_member's_sign": {"agree": 2, "disagree": 0}, "on_each_pair's_order": {"agree": 1, "disagree": 0}}, "PBE0-D3(BJ) against ωB97M-V": {"on_each_member's_sign": {"agree": 2, "disagree": 0}, "on_each_pair's_order": {"agree": 1, "disagree": 0}, "mean_difference": 9.65, "mean_absolute_difference_as_percent_of_the_mean_size": 20.4, "mean_absolute_difference_in_changes_between_members_as_percent_of_their_mean_size": 6.3}, "r²SCAN-D4 against ωB97M-V": {"on_each_member's_sign": {"agree": 2, "disagree": 0}, "on_each_pair's_order": {"agree": 1, "disagree": 0}, "mean_difference": 2.2, "mean_absolute_difference_as_percent_of_the_mean_size": 4.7, "mean_absolute_difference_in_changes_between_members_as_percent_of_their_mean_size": 5.3}, "LC-ωPBE-D3(BJ) against ωB97M-V": {"on_each_member's_sign": {"agree": 2, "disagree": 0}, "on_each_pair's_order": {"agree": 1, "disagree": 0}, "mean_difference": 5.95, "mean_absolute_difference_as_percent_of_the_mean_size": 12.6, "mean_absolute_difference_in_changes_between_members_as_percent_of_their_mean_size": 5.9}, "ωB97M-V in C-PCM against ωB97M-V": {"on_each_member's_sign": {"agree": 2, "disagree": 0}, "on_each_pair's_order": {"agree": 1, "disagree": 0}, "mean_difference": 11.2, "mean_absolute_difference_as_percent_of_the_mean_size": 23.7, "mean_absolute_difference_in_changes_between_members_as_percent_of_their_mean_size": 11.5}}}, {"quantity": "the path's highest free energy above the separate reactants at 25 °C, in kJ/mol", "methods_and_checks": ["Each cluster is a free molecule, whose name gives the bond that breaks after a dash, or as atoms 1 and 2 of its SMILES, and one step's rate isn't a film's etch rate. The functionals' values are def2-TZVPD single points by PySCF 2.15.1, in SMD water unless another continuum is named, on B3LYP-D4's structures, which a learned potential proposed, and with B3LYP-D4's vibrations. Any CCSD(T) is Psi4 1.11's DLPNO, with MP2's correction to the basis limit and ωB97M-V's solvation. The separate reactants are the cluster alone, and the etchant with its waters, each at 1 mol/L but for water, which is pure. Every method's barrier is along the path whose top is the lowest found by ωB97M-V, though it may start from a minimum beside that path, and every method's highest free energy is on that same path, which needn't be the lowest by the other methods. These calculations missed their check against measurements. ωB97M-V's barriers are 13 kJ/mol (17%) off on average for molecules in water, and order 49 of 53 clearly different pairs rightly, but its differences are about as far off as the measured ones are large. Against films' etch rates it's 27 kJ/mol (30%) off for Si, Ge and their compounds, and 44 (54%) too low for metals' oxides. It orders only 24 of 35 clear pairs of films rightly, and wrongly makes nitride faster than silica in dilute HF, and Ge slower than Si in H₂O₂.", "The etchant's parts start together, and the cost of bringing them together from a dilute bath is left out."], "members": [{"member": "SiF₃–OSiH₃", "ωB97M-V": 21.1, "PBE0-D3(BJ)": 29.1, "r²SCAN-D4": 19.2, "LC-ωPBE-D3(BJ)": 28.6, "ωB97M-V in C-PCM": 29.3}, {"member": "Si(CH₃)₃–OSiH₃", "ωB97M-V": 73.5, "PBE0-D3(BJ)": 84.8, "r²SCAN-D4": 77.1, "LC-ωPBE-D3(BJ)": 77.9, "ωB97M-V in C-PCM": 87.7}], "agreement": {"margin": 4.0, "all methods": {"on_each_member's_sign": {"agree": 2, "disagree": 0}, "on_each_pair's_order": {"agree": 1, "disagree": 0}}, "PBE0-D3(BJ) against ωB97M-V": {"on_each_member's_sign": {"agree": 2, "disagree": 0}, "on_each_pair's_order": {"agree": 1, "disagree": 0}, "mean_difference": 9.65, "mean_absolute_difference_as_percent_of_the_mean_size": 20.4, "mean_absolute_difference_in_changes_between_members_as_percent_of_their_mean_size": 6.3}, "r²SCAN-D4 against ωB97M-V": {"on_each_member's_sign": {"agree": 2, "disagree": 0}, "on_each_pair's_order": {"agree": 1, "disagree": 0}, "mean_difference": 0.85, "mean_absolute_difference_as_percent_of_the_mean_size": 5.8, "mean_absolute_difference_in_changes_between_members_as_percent_of_their_mean_size": 10.5}, "LC-ωPBE-D3(BJ) against ωB97M-V": {"on_each_member's_sign": {"agree": 2, "disagree": 0}, "on_each_pair's_order": {"agree": 1, "disagree": 0}, "mean_difference": 5.95, "mean_absolute_difference_as_percent_of_the_mean_size": 12.6, "mean_absolute_difference_in_changes_between_members_as_percent_of_their_mean_size": 5.9}, "ωB97M-V in C-PCM against ωB97M-V": {"on_each_member's_sign": {"agree": 2, "disagree": 0}, "on_each_pair's_order": {"agree": 1, "disagree": 0}, "mean_difference": 11.2, "mean_absolute_difference_as_percent_of_the_mean_size": 23.7, "mean_absolute_difference_in_changes_between_members_as_percent_of_their_mean_size": 11.5}}}]}